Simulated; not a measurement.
{"series": "Adsorption of GaEt3 on rutile SnO₂(110)", "what_changes": "how the surface is ended", "about": "These values are gathered from the members' own records, and the series may have further members that aren't given here. A pair of members is compared in the methods that have both. The methods disagree on it if two put it in opposite orders, each by more than any stated margin, and it's otherwise too close to tell if one is within that margin. Signs are counted likewise. A percentage is null where the mean size is within the margin. Agreement between methods doesn't show that they're right.", "quantities": [{"quantity": "adsorption energy, in eV", "methods_and_checks": ["Plane-wave PAW DFT, with one adsorbate in a periodic slab's cell. A learned potential proposed the poses, r²SCAN+rVV10 relaxed the best, and the other functionals took its lowest structure, which they relaxed again on metals and left as it was elsewhere, so another form may be lower in them. Each value is for the lowest structure found in which the adsorbate stays whole, counted from the clean slab and the free adsorbate, and is negative for binding. A member that reacted in every start, or in effect in its lowest structure, is missing. Reactions weren't searched for and no barrier was calculated, so a member with no remark on a lower product may be only metastable too. Members can also differ in their cell, as each one's coverage shows, and unlike surfaces in their slab's thickness and in how fully they're ended."], "members": [{"member": "bare rutile SnO₂(110)", "note": "0.8 per nm²; Ga bonded to the surface's O at 1.90 Å, with 1 Ga–C bond much stretched; on a denser k-mesh than usual; this state may have a partly filled band, so its energy may depend more than usual on the coverage; the search also met a lower product of a reaction, at -3.57 eV in r²SCAN+rVV10; that product may have a partly filled band, so its energy may depend more than usual on the coverage; its class is unchecked against measurements; its own record has a doubt", "r²SCAN+rVV10": -1.81, "rev-vdW-DF2": -1.68, "RPBE-D3": -1.43}, {"member": "fluorinated rutile SnO₂(110), with 4.7 terminal F and 4.7 bridging F per nm²", "note": "0.8 per nm²; Ga bonded to the surface's F at 2.00 Å; on a denser k-mesh than usual; this state may have a partly filled band, so its energy may depend more than usual on the coverage; the search also met a lower product of a reaction, at -2.52 eV in r²SCAN+rVV10; that product may have a partly filled band, so its energy may depend more than usual on the coverage; its class is unchecked against measurements; its own record has a doubt", "r²SCAN+rVV10": -1.6, "rev-vdW-DF2": -1.77, "RPBE-D3": -1.64}, {"member": "hydroxylated rutile SnO₂(110), with 4.7 terminal OH and 4.7 bridging OH per nm²", "note": "0.8 per nm²; Ga bonded to the surface's O at 2.14 Å; the search also met a lower product of a reaction, at -1.30 eV in r²SCAN+rVV10; that product may have a partly filled band, so its energy may depend more than usual on the coverage; its class is unchecked against measurements; its own record has a doubt", "r²SCAN+rVV10": -1.04, "rev-vdW-DF2": -0.83, "RPBE-D3": -0.82, "HSE06-D3": -1.08}], "agreement": {"margin": 0.05, "all methods": {"on_each_member's_sign": {"agree": 3, "disagree": 0}, "on_each_pair's_order": {"agree": 2, "disagree": 1}}, "rev-vdW-DF2 against r²SCAN+rVV10": {"on_each_member's_sign": {"agree": 3, "disagree": 0}, "on_each_pair's_order": {"agree": 2, "disagree": 1}, "mean_difference": 0.0567, "mean_absolute_difference_as_percent_of_the_mean_size": 11.5, "mean_absolute_difference_in_changes_between_members_as_percent_of_their_mean_size": 49.4}, "RPBE-D3 against r²SCAN+rVV10": {"on_each_member's_sign": {"agree": 3, "disagree": 0}, "on_each_pair's_order": {"agree": 2, "disagree": 1}, "mean_difference": 0.187, "mean_absolute_difference_as_percent_of_the_mean_size": 14.4, "mean_absolute_difference_in_changes_between_members_as_percent_of_their_mean_size": 54.5}}}]}